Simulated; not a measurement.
{"material": "Fd-3m NdMg₂(110) on I-42d ZnSnSb₂(110)", "family": "metals on semiconductors and insulators", "design": {"substrate": "ZnSnSb2", "film": "NdMg2", "fit": 1}, "method": "One abrupt interface between two stoichiometric slabs in vacuum, at 0 K, with the film strained to the substrate. Indices are on the axes of each space group's standard setting. Each crystal was relaxed beforehand in r²SCAN+rVV10 in VASP. The learned potential PET-MAD ranked its faces and endings, and with D3 chose the arrangement, and but for magnetic metals and some other magnets set the film's thinning and inner displacements and each slab's far face, which DFT holds as they are. r²SCAN+rVV10 in our DFT code (PAW, 480 eV, dipole correction) relaxed up to 6 Å on each side of the interface, and the same atoms of each slab alone, for up to three pairs of endings. The values are those of the pair with the highest work of separation less the cost of its two cuts, which is the potential's less what the bare slabs gain in DFT. Band edges are those of the unstrained bulk crystals in HSE06, plus any spin–orbit shift from r²SCAN in VASP, lined up by the atoms' potentials in each slab's middle, and followed to the interface along any field there.", "check_against_measurements": {"summary": "The barriers were compared with published measurements on 249 pairs, whatever face was measured and with a pair's two barriers related by its measured gap, and were 0.45 eV off for electrons and 0.53 for holes (root mean square), with the largest misses on wide gaps. Their differences between two substrates under one metal beat predicting none, though for electrons only narrowly without the gaps of over 5 eV, but those between two metals on one substrate didn't: they were 0.44 eV off against 0.38, though 70% of those measured at 0.2 eV or more had the right sign. The works were compared with those of 62 pairs, mostly from liquid drops on ceramics or glass and then raised by 28% (the median by which the solid metals' calculated surface energies exceed their liquids' measured surface tensions), and were 0.76 J/m² too high on average, most of all on nitrides, SiC and diamond, and their differences were worse than predicting none (1.04 against 0.54 J/m²). The dipole is unchecked. Where two metals' barriers were calculated to differ by 0.65 eV or more, the measured difference was typically a third of that, so a ranking of metals is the calculation's, and may not hold in real contacts. The 25 electron barriers that were calculated at 0.6 eV or less, with 1.5 eV or more for holes, were 0.5 eV too low on average. About a fifth of the library was added after this comparison: most of its magnets, ordered alloys and semimetals, every crystal of over 24 atoms, and those with Pr, Nd or a noble gas. Eleven electron barriers with those metals, seven of them Cr's, were then 0.77 eV off, or 0.43 without Cr on BN, which was 2.2 eV too low. Three more were stopped unfinished.", "properties": {"electron barrier": {"bar": "missed, with an error in a change of substrate of 0.63 eV, against a bar of 0.40 and 1.31 for predicting no change", "least_change_taken_as_resolved": "0.65 eV"}, "hole barrier": {"bar": "missed, with an error in a change of substrate of 0.80 eV, against a bar of 0.40 and 1.71 for predicting no change", "least_change_taken_as_resolved": "0.8 eV"}}, "failed": {"a barrier's change between two metals on one substrate": "an error of 0.44 eV, against a bar of 0.40 and 0.38 for predicting no change", "work of separation": "an error in a change of 1.04 J/m², against a bar of 0.45 and 0.54 for predicting no change"}}, "known_limit": "Against measurements of liquid metals on crystals with a gap, this method's works of separation did worse than predicting no change. They are those of ideal, clean faces, and can be many times the measured ones, above all on diamond, SiC and nitrides. Our DFT code often warns that a k-mesh, which is shifted off Γ, lacks the crystal's symmetry. For 107 bulk crystals with that warning, the HSE06 gaps were within 0.1 eV of VASP's. Its effect on the slabs is untested.", "warnings": ["The 4f electrons of Nd are held in the core, as for a trivalent atom, by pslibrary's PAW files with an added f projector that was set by agreement with VASP.", "Nothing tests how far the two crystals would react in time, or whether this interface could be grown. Other faces, endings or oxygen contents can give very different values."], "caution": "Some of these results are doubtful; see the notes after them.", "substrate": {"formula": "ZnSnSb2", "space_group": "I-42d", "lattice_lengths_A": [6.287, 6.287, 12.616], "face": "(110)", "cells_in_the_ending": 1, "outer_planes_before_relaxing": "ZnSnSb₂, ZnSnSb₂ at 2.3 Å", "on_the_relaxed_bare_face": "each element's outermost atom lies at a depth of 0.0 Å for Sb, 0.8 Å for Sn and 0.9 Å for Zn", "hse06_gap_eV": 0.36, "r2scan_rvv10_gap_without_spin_orbit_coupling_eV": 0.23, "spin_orbit_coupling_included": true, "bare_ionisation_energy_eV": 4.6, "bare_electron_affinity_eV": 4.24}, "film": {"formula": "NdMg2", "space_group": "Fd-3m", "lattice_lengths_A": [8.653, 8.653, 8.653], "face": "(110)", "cells_in_the_ending": 1, "outer_planes_before_relaxing": "Nd₂Mg₂, Mg₂ at 1.5 Å", "on_the_relaxed_bare_face": "each element's outermost atom lies at a depth of 0.0 Å for Mg and 0.1 Å for Nd", "note": "The lattice lengths are the unstrained crystal's, and the bare levels the strained film's.", "bare_work_function_eV": 3.23}, "fit": "2 cells of NdMg₂(110) on 2 of ZnSnSb₂(110), with [001] along [1-10], in 112.2 Å² and 128 atoms; the film is strained by +3.1% and +2.8% in the plane and −2.0% along its normal", "values": {"electron_barrier_eV": 0.23, "hole_barrier_eV": 0.13, "work_of_separation_J_per_m2": 1.9, "shortest_distance_across_A": 2.68, "interface_dipole_eV": -1.24}, "standard_errors": {"work_of_separation_J_per_m2": 0.01, "electron_barrier_eV": 0.22, "hole_barrier_eV": 0.22, "interface_dipole_eV": 0.21}, "definitions": {"electron_barrier_eV": "The substrate's conduction edge less the Fermi level.", "hole_barrier_eV": "The Fermi level less the substrate's valence edge.", "work_of_separation_J_per_m2": "The energy to part the interface into two relaxed slabs, with the film still strained.", "shortest_distance_across_A": "The shortest distance between an atom of the substrate and one of the film.", "interface_dipole_eV": "How far joining raises the film's levels against the substrate's, from where a common vacuum level puts them.", "standard_errors": "Rough allowances for tied endings, a field in a slab, charge in r²SCAN's bands or a semimetal's gap on the k-mesh. They aren't statistical, and leave out the method's own error."}, "search": ["the learned potential PET-MAD, with D3's dispersion, relaxed 32 placings of 3 pairs of endings, and has a work of separation of 1.93 J/m² for this one", "ZnSnSb₂ ends, before relaxing and in one cell of its face, in ZnSnSb₂, ZnSnSb₂ at 2.3 Å", "NdMg₂ ends, before relaxing and in one cell of its face, in Nd₂Mg₂, Mg₂ at 1.5 Å", "the potential has no spin, and was given La in place of Nd"], "other_endings": ["in the same DFT with NdMg₂ ending in Mg, Nd₂Mg₂ at 1.5 Å (the cut goes through a plane of Mg₂, and leaves it partly filled, with Mg), which ranks 0.02 J/m² behind: electron barrier 0.40 eV, hole barrier −0.04 eV, dipole −1.10 eV and work of separation 1.89 J/m², with a bare work function of 3.54 eV for NdMg₂ and Mg–Zn nearest across (its joined cell's furthest atom, of Sb, moved 1.75 Å; less sure, for charge in r²SCAN's own bands, a negative barrier, a rearranged joined cell and the start of a reaction or of mixing)", "in the same DFT with NdMg₂ ending in Mg₂, Nd₂Mg₂ at 1.5 Å, which ranks 0.10 J/m² behind: electron barrier 0.21 eV, hole barrier 0.15 eV, dipole −0.85 eV and work of separation 1.81 J/m², with a bare work function of 3.60 eV for NdMg₂ and Mg–Zn nearest across (its joined cell's furthest atom, of Sn, moved 2.53 Å; less sure, for charge in r²SCAN's own bands, a rearranged joined cell and the start of a reaction or of mixing)", "another pair of endings ties with the first, in this ranking or in the potential's alone, so its values could have come first"], "bonding": "shortest distance across 2.68 Å (Mg–Zn, the film's atom first); contacts within 1.17 times their covalent radii and 0.7 Å of both atoms' shortest: Mg–Zn 3.6 per nm² at 2.68–3.06 Å, Mg–Sn 2.7 per nm² at 2.90–3.03 Å, Mg–Sb 5.3 per nm² at 2.93–3.26 Å, Nd–Sb 9.8 per nm² at 3.08–3.86 Å, Nd–Zn 3.6 per nm² at 3.09–3.39 Å, Nd–Sn 3.6 per nm² at 3.21–3.44 Å", "structure": {"cell_A": [[5.122, 7.268, 0.0], [-10.312, 7.268, 0.0], [0.0, 0.0, 46.08]], "symbols": "Sb Zn Sn Sb Sb Zn Sn Sb Sb Zn Sn Sb Sb Zn Sn Sb Sb Zn Sn Sb Sb Zn Sn Sb Sb Zn Sn Sb Sb Zn Sn Sb Sb Zn Sn Sb Sb Zn Sn Sb Sb Zn Sn Sb Sb Zn Sn Sb Sb Zn Sn Sb Sb Zn Sn Sb Sb Zn Sn Sb Sb Zn Sn Sb Sb Zn Sn Sb Sb Zn Sn Sb Sb Zn Sn Sb Sb Zn Sn Sb Mg Mg Nd Nd Mg Mg Mg Mg Nd Nd Mg Mg Mg Mg Nd Nd Mg Mg Mg Mg Nd Nd Mg Mg Mg Mg Nd Nd Mg Mg Mg Mg Nd Nd Mg Mg Mg Mg Nd Nd Mg Mg Mg Mg Nd Nd Mg Mg", "substrate_atoms": 80, "positions_from_the_learned_potential_A": [[-6.65, 10.03, 6.71], [0.83, 7.48, 7.47], [-1.62, 3.93, 7.46], [-1.46, 6.55, 6.67], [2.65, 6.46, 9.05], [-5.11, 14.47, 9.01], [2.55, 3.64, 9.15], [-0.06, 2.57, 9.31], [-1.38, 6.27, 11.24], [-1.3, 3.63, 11.38], [-6.45, 7.27, 11.38], [-6.39, 10.09, 11.5], [0.06, 2.82, 13.49], [2.56, 3.63, 13.6], [0.0, 0.0, 13.6], [2.48, 6.26, 13.72], [-6.53, 9.9, 15.71], [1.26, 7.27, 15.83], [-1.3, 3.63, 15.83], [-1.24, 6.46, 15.95], [2.62, 6.46, 17.93], [0.0, 0.0, 18.05], [2.56, 3.63, 18.05], [-0.08, 2.63, 18.17], [-1.37, 6.26, 20.15], [-1.3, 3.63, 20.27], [-6.45, 7.27, 20.27], [-6.39, 10.09, 20.39], [0.1, 2.77, 22.28], [2.51, 3.74, 22.41], [-10.24, 7.22, 22.6], [2.51, 6.34, 22.69], [-6.46, 9.7, 24.21], [-6.68, 7.09, 24.55], [-1.32, 3.69, 24.5], [-1.07, 6.54, 24.62], [1.99, 6.7, 27.49], [-8.76, 7.93, 27.63], [-7.34, 10.53, 26.67], [0.15, 2.91, 26.75], [1.07, 10.03, 6.71], [-6.89, 7.48, 7.47], [-4.22, 11.2, 7.46], [-9.18, 6.55, 6.67], [-5.07, 6.46, 9.05], [-2.51, 7.2, 9.01], [-5.17, 3.64, 9.15], [-2.65, 9.84, 9.31], [-3.98, 13.54, 11.24], [-3.89, 10.9, 11.38], [1.26, 7.27, 11.38], [-3.8, 2.82, 11.5], [-2.54, 10.09, 13.49], [-0.03, 10.9, 13.6], [-2.6, 7.27, 13.6], [-5.23, 6.26, 13.72], [1.19, 9.9, 15.71], [-6.45, 7.27, 15.83], [-3.89, 10.9, 15.83], [-8.95, 6.46, 15.95], [-5.1, 6.46, 17.93], [-2.6, 7.27, 18.05], [-0.03, 10.9, 18.05], [-2.67, 9.9, 18.17], [-3.97, 13.53, 20.15], [-3.89, 10.9, 20.27], [1.26, 7.27, 20.27], [-3.8, 2.82, 20.39], [-2.53, 10.14, 22.4], [-0.01, 10.83, 22.5], [-2.65, 7.33, 22.43], [-5.24, 6.17, 22.56], [1.1, 10.06, 24.78], [1.46, 7.41, 24.87], [-3.91, 10.79, 24.81], [-4.03, 13.64, 25.19], [-5.12, 6.74, 26.66], [-2.54, 6.37, 26.74], [-3.93, 4.14, 27.51], [-3.4, 10.27, 27.61], [-3.53, 4.7, 39.41], [-3.74, 9.86, 39.41], [-6.85, 10.92, 37.92], [-5.58, 7.27, 37.93], [-3.66, 12.73, 38.0], [-1.07, 10.92, 38.0], [-3.65, 10.0, 36.44], [-3.62, 4.56, 36.44], [-6.82, 5.5, 34.99], [-0.45, 9.07, 34.99], [-3.63, 7.28, 34.93], [-6.21, 9.1, 34.93], [-3.63, 4.55, 33.44], [-3.62, 10.02, 33.45], [-1.66, 7.31, 31.88], [-5.55, 7.28, 31.96], [-3.67, 12.72, 31.89], [-1.08, 10.91, 31.92], [-3.73, 10.01, 30.49], [-3.61, 4.63, 30.48], [-6.82, 5.45, 28.93], [-0.51, 8.66, 27.37], [-3.56, 7.4, 29.01], [-6.19, 8.98, 28.88], [-8.68, 8.33, 39.41], [1.42, 6.22, 39.41], [-1.69, 7.29, 37.92], [-0.42, 3.64, 37.93], [1.5, 9.1, 38.0], [4.08, 7.28, 38.0], [1.51, 6.36, 36.44], [-8.77, 8.2, 36.44], [-1.66, 1.86, 34.99], [-5.6, 12.71, 34.99], [1.53, 3.65, 34.93], [-1.06, 5.46, 34.93], [-8.79, 8.17, 33.41], [1.52, 6.39, 33.41], [-6.84, 10.93, 31.97], [-0.43, 3.67, 31.95], [1.48, 9.11, 31.94], [4.07, 7.25, 31.87], [1.46, 6.42, 30.35], [-8.8, 8.16, 30.37], [-1.72, 1.91, 29.03], [-5.56, 12.66, 28.44], [1.57, 3.73, 29.15], [-1.05, 5.36, 28.74]], "relaxed_positions_A": [[-6.65, 10.03, 6.71], [0.83, 7.48, 7.47], [-1.62, 3.93, 7.46], [-1.46, 6.55, 6.67], [2.65, 6.46, 9.05], [-5.11, 14.47, 9.01], [2.55, 3.64, 9.15], [-0.06, 2.57, 9.31], [-1.38, 6.27, 11.24], [-1.3, 3.63, 11.38], [-6.45, 7.27, 11.38], [-6.39, 10.09, 11.5], [0.06, 2.82, 13.49], [2.56, 3.63, 13.6], [0.0, 0.0, 13.6], [2.48, 6.26, 13.72], [-6.53, 9.9, 15.71], [1.26, 7.27, 15.83], [-1.3, 3.63, 15.83], [-1.24, 6.46, 15.95], [2.62, 6.46, 17.93], [0.0, 0.0, 18.05], [2.56, 3.63, 18.05], [-0.08, 2.63, 18.17], [-1.37, 6.26, 20.15], [-1.3, 3.63, 20.27], [-6.45, 7.27, 20.27], [-6.39, 10.09, 20.39], [0.1, 2.76, 22.28], [2.53, 3.74, 22.43], [-10.25, 7.22, 22.59], [2.5, 6.34, 22.7], [-6.47, 9.71, 24.27], [-6.67, 7.09, 24.54], [-1.31, 3.65, 24.53], [-1.11, 6.51, 24.62], [2.02, 6.79, 27.5], [-8.77, 7.84, 27.65], [-7.38, 10.66, 26.7], [0.13, 2.83, 26.82], [1.07, 10.03, 6.71], [-6.89, 7.48, 7.47], [-4.22, 11.2, 7.46], [-9.18, 6.55, 6.67], [-5.07, 6.46, 9.05], [-2.51, 7.2, 9.01], [-5.17, 3.64, 9.15], [-2.65, 9.84, 9.31], [-3.98, 13.54, 11.24], [-3.89, 10.9, 11.38], [1.26, 7.27, 11.38], [-3.8, 2.82, 11.5], [-2.54, 10.09, 13.49], [-0.03, 10.9, 13.6], [-2.6, 7.27, 13.6], [-5.23, 6.26, 13.72], [1.19, 9.9, 15.71], [-6.45, 7.27, 15.83], [-3.89, 10.9, 15.83], [-8.95, 6.46, 15.95], [-5.1, 6.46, 17.93], [-2.6, 7.27, 18.05], [-0.03, 10.9, 18.05], [-2.67, 9.9, 18.17], [-3.97, 13.53, 20.15], [-3.89, 10.9, 20.27], [1.26, 7.27, 20.27], [-3.8, 2.82, 20.39], [-2.53, 10.15, 22.4], [-0.01, 10.81, 22.5], [-2.67, 7.34, 22.42], [-5.25, 6.16, 22.56], [1.1, 10.07, 24.79], [1.43, 7.41, 24.88], [-3.92, 10.82, 24.82], [-4.03, 13.67, 25.15], [-5.16, 6.71, 26.71], [-2.56, 6.39, 26.75], [-3.99, 4.11, 27.56], [-3.36, 10.32, 27.63], [-3.51, 4.67, 39.42], [-3.72, 9.83, 39.42], [-6.83, 10.9, 37.93], [-5.56, 7.25, 37.94], [-3.64, 12.71, 38.01], [-1.05, 10.89, 38.01], [-3.63, 9.97, 36.45], [-3.6, 4.54, 36.45], [-6.8, 5.47, 35.0], [-0.43, 9.05, 35.0], [-3.61, 7.26, 34.94], [-6.19, 9.07, 34.94], [-3.61, 4.53, 33.46], [-3.6, 10.0, 33.46], [-1.62, 7.35, 31.93], [-5.53, 7.28, 31.98], [-3.67, 12.71, 31.95], [-1.07, 10.91, 31.98], [-3.75, 10.02, 30.52], [-3.58, 4.66, 30.52], [-6.81, 5.44, 29.0], [-0.52, 8.63, 27.36], [-3.51, 7.43, 29.03], [-6.19, 8.97, 28.82], [-8.66, 8.31, 39.42], [1.44, 6.2, 39.42], [-1.68, 7.26, 37.93], [-0.4, 3.61, 37.94], [1.52, 9.07, 38.01], [4.1, 7.26, 38.01], [1.53, 6.34, 36.45], [-8.76, 8.17, 36.45], [-1.64, 1.84, 35.0], [-5.58, 12.68, 35.0], [1.54, 3.63, 34.94], [-1.04, 5.44, 34.94], [-8.79, 8.16, 33.42], [1.53, 6.37, 33.41], [-6.81, 10.92, 32.0], [-0.41, 3.66, 31.98], [1.52, 9.1, 32.02], [4.07, 7.24, 31.9], [1.47, 6.44, 30.37], [-8.8, 8.11, 30.37], [-1.78, 1.95, 29.07], [-5.58, 12.67, 28.54], [1.57, 3.71, 29.24], [-1.03, 5.38, 28.75]], "largest_force_eV_per_A": 0.043}, "notes_on_the_results": {"warnings": ["r²SCAN all but closes ZnSnSb₂'s gap, so its edges are less sure.", "The Fermi level has reached r²SCAN's own conduction band, whose carriers hold it back, so the barriers are less sure. The edges are read just behind the relaxed atoms.", "The joined cell has rearranged, moving an atom of Zn in ZnSnSb₂ by 1.8 Å and an atom of Nd in NdMg₂ by 1.6 Å, and another search could end elsewhere.", "The crystals have begun to react or mix, and the values include that. These atoms have lost at least half of their shortest bonds to their own crystal, and are bonded to the other: 2 Sb of ZnSnSb₂ (from Sn to Mg)."]}, "run_times": ["structure search with the learned potential PET-MAD and D3 (128 atoms): 479 s on 16 vCPUs (AMD EPYC).", "r²SCAN+rVV10 potentials and edges of a bulk crystal in our DFT code (8 atoms): 10 s on 16 vCPUs (AMD EPYC).", "HSE06 band edges of a bulk crystal in our DFT code (8 atoms): 34 s on 16 vCPUs (Intel Xeon).", "r²SCAN+rVV10 relaxation of a slab in our DFT code, 7 runs (48 to 128 atoms): 74 to 1,243 s each on 16 vCPUs (AMD EPYC, Intel Xeon).", "r²SCAN+rVV10 single point of a slab in our DFT code, 7 runs (48 to 128 atoms): 54 to 572 s each on 16 vCPUs (AMD EPYC)."]}